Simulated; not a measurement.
{"formula": "Ti10AuSb5", "space_group": "I422", "property": "Bader charges", "method": {"name": "r²SCAN, with Bader's analysis of the density", "program": "our DFT code", "known_error": "In our tests on over 100 crystals, our DFT code's and VASP's mean charges of an element differed by 0.01 e in the median, and by about 0.3 e at most, in perchlorates, where our DFT code's match a calculation with all the electrons."}, "notes": ["Sites are numbered by element in the order of the structure's list, and are given only where an element's atoms differ by 0.05 e or more.", "A Bader charge is not an oxidation state: in a salt it's usually smaller, and in an alloy it also counts how the atoms share the space.", "Our own script averages the atoms' charges, and gives any maximum of the density on a bond between two like atoms of a non-metal or metalloid to those atoms.", "Electrons between the atoms, as in an electride, count as an atom's unless the density has a maximum there.", "The values leave out spin–orbit coupling."], "values": {"mean_charges_e": {"Ti": 0.99, "Au": -1.96, "Sb": -1.6}, "charges_of_unlike_sites_e": {"Ti1": 0.84, "Ti2": 1.03, "Sb1": -1.11, "Sb2": -1.72}, "mean_basin_volumes_Å3": {"Ti": 12.7, "Au": 25.7, "Sb": 28.0}}, "structure": {"cell": {"a": 10.498, "c": 5.317}, "sites": [["Ti", "4c", 0, 0.5, 0], ["Ti", "16k", 0.0768, 0.2262, 0.7479], ["Au", "2a", 0, 0, 0], ["Sb", "2b", 0, 0, 0.5], ["Sb", "8j", 0.3365, 0.8365, 0.25]], "relaxed_in": "r²SCAN", "starting_structure": "a guess, made by putting other elements into another crystal's structure, and relaxing or resizing it with learned potentials"}, "ground_state": {"method": "r²SCAN", "program": "our DFT code", "energy_above_hull_meV_per_atom": 0, "magnetic_order": "none"}, "run_times": {"this_property": ["Our DFT code, r²SCAN single point with Bader charges (16 atoms, 320 k-points): 81 s on 4 vCPUs (AMD EPYC)."]}}